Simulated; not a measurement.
{"series": "Adsorption of the hydrides of Si, P, S and Cl on bare anatase TiO₂(001)", "what_changes": "the element", "about": "These values are gathered from the members' own records, and the series may have further members that aren't given here. A pair of members is compared in the methods that have both. The methods disagree on it if two put it in opposite orders, each by more than any stated margin, and it's otherwise too close to tell if one is within that margin. Signs are counted likewise. A percentage is null where the mean size is within the margin. Agreement between methods doesn't show that they're right.", "quantities": [{"quantity": "adsorption energy, in eV", "methods_and_checks": ["Plane-wave PAW DFT, with one adsorbate in a periodic slab's cell. A learned potential proposed the poses, r²SCAN+rVV10 relaxed the best, and the other functionals took its lowest structure, which they relaxed again on metals and left as it was elsewhere, so another form may be lower in them. Each value is for the lowest structure found in which the adsorbate stays whole, counted from the clean slab and the free adsorbate, and is negative for binding. A member that reacted in every start, or in effect in its lowest structure, is missing. Reactions weren't searched for and no barrier was calculated, so a member with no remark on a lower product may be only metastable too. Members can also differ in their cell, as each one's coverage shows, and unlike surfaces in their slab's thickness and in how fully they're ended."], "members": [{"member": "SiH4", "note": "0.8 per nm²; Si bonded to the surface's O at 1.64 Å; counted from a metastable form of the clean slab; the search also met a lower product of a reaction, at -1.44 eV in r²SCAN+rVV10; its class is unchecked against measurements", "r²SCAN+rVV10": -1.27, "rev-vdW-DF2": -0.92, "RPBE-D3": -0.72, "HSE06-D3": -1.41, "ωB97M-V": -1.14}, {"member": "H2S", "note": "0.8 per nm²; S bonded to the surface's Ti at 2.61 Å, with 1 Ti–O bond of the slab opened; counted from a metastable form of the clean slab; the search also met a lower product of a reaction, at -1.67 eV in r²SCAN+rVV10; its class is unchecked against measurements", "r²SCAN+rVV10": -0.85, "rev-vdW-DF2": -0.76, "RPBE-D3": -0.77, "HSE06-D3": -1.04, "ωB97M-V": -0.86}, {"member": "HCl", "note": "0.8 per nm²; Cl bonded to the surface's Ti at 2.62 Å, with 1 Ti–O bond of the slab opened; counted from a metastable form of the clean slab; the search also met a lower product of a reaction, at -2.29 eV in r²SCAN+rVV10; its class is unchecked against measurements", "r²SCAN+rVV10": -0.43, "rev-vdW-DF2": -0.36, "RPBE-D3": -0.34, "HSE06-D3": -0.55, "ωB97M-V": -0.45}], "agreement": {"margin": 0.05, "all methods": {"on_each_member's_sign": {"agree": 3, "disagree": 0}, "on_each_pair's_order": {"agree": 2, "disagree": 0, "too_close_to_tell": 1}}, "rev-vdW-DF2 against r²SCAN+rVV10": {"on_each_member's_sign": {"agree": 3, "disagree": 0}, "on_each_pair's_order": {"agree": 3, "disagree": 0}, "mean_difference": 0.17, "mean_absolute_difference_as_percent_of_the_mean_size": 20.0, "mean_absolute_difference_in_changes_between_members_as_percent_of_their_mean_size": 33.3}, "RPBE-D3 against r²SCAN+rVV10": {"on_each_member's_sign": {"agree": 3, "disagree": 0}, "on_each_pair's_order": {"agree": 2, "disagree": 0, "too_close_to_tell": 1}, "mean_difference": 0.24, "mean_absolute_difference_as_percent_of_the_mean_size": 28.2, "mean_absolute_difference_in_changes_between_members_as_percent_of_their_mean_size": 56.0}, "HSE06-D3 against r²SCAN+rVV10": {"on_each_member's_sign": {"agree": 3, "disagree": 0}, "on_each_pair's_order": {"agree": 3, "disagree": 0}, "mean_difference": -0.15, "mean_absolute_difference_as_percent_of_the_mean_size": 17.6, "mean_absolute_difference_in_changes_between_members_as_percent_of_their_mean_size": 8.3}, "ωB97M-V against r²SCAN+rVV10": {"on_each_member's_sign": {"agree": 3, "disagree": 0}, "on_each_pair's_order": {"agree": 3, "disagree": 0}, "mean_difference": 0.0333, "mean_absolute_difference_as_percent_of_the_mean_size": 6.3, "mean_absolute_difference_in_changes_between_members_as_percent_of_their_mean_size": 17.9}}}]}